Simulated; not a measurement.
{"material": "P-4m2 AlInP₂(100) [zincblende (110)] on P-3m1 CaZn₂P₂(10-11)", "family": "junctions of semiconductors and insulators", "design": {"substrate": "CaZn2P2", "film": "AlInP2", "fit": 1}, "method": "One abrupt interface between two stoichiometric slabs in vacuum, at 0 K, with the film strained to the substrate. Indices are on the axes of each space group's standard setting. Each crystal was relaxed beforehand in r²SCAN+rVV10 in VASP. The learned potential PET-MAD ranked its faces and endings, and with D3 chose the arrangement, and but for magnetic metals and some other magnets set the film's thinning and inner displacements and each slab's far face, which DFT holds as they are. r²SCAN+rVV10 in our DFT code (PAW, 480 eV, dipole correction) relaxed up to 6 Å on each side of the interface, and the same atoms of each slab alone, for up to three pairs of endings. The values are those of the pair with the highest work of separation less the cost of its two cuts, which is the potential's less what the bare slabs gain in DFT. Band edges are those of the unstrained bulk crystals in HSE06, plus any spin–orbit shift from r²SCAN in VASP, lined up by the atoms' potentials in each slab's middle, and followed to the interface along any field there.", "check_against_measurements": {"summary": "The valence offsets were compared with published measurements on 103 pairs, whatever face was measured, and the conduction offsets on 40, many of them derived from measured gaps. They were 0.91 and 0.93 eV off (root mean square). Half of the valence offsets were within 0.38 eV, but 19 missed by over 1 eV, and the worst by 3.9 eV. Sorted afterwards, those with a face that is said to be made neutral by a partly filled plane, or with a warning of a field, did no better than predicting no change, and those with a gap of over 6 eV were about 1.2 eV off. The work and the dipole are unchecked. About a fifth of the library was added after this comparison: most of its magnets, ordered alloys and semimetals, every crystal of over 24 atoms, and those with Pr, Nd or a noble gas.", "properties": {"valence offset": {"bar": "missed, with a mean error in a change of 0.92 eV, against a bar of 0.35 and 1.76 for predicting no change", "least_change_taken_as_resolved": "0.95 eV"}, "conduction offset": {"bar": "missed, with a mean error in a change of 0.70 eV, against a bar of 0.35 and 1.42 for predicting no change", "least_change_taken_as_resolved": "0.95 eV"}}}, "warnings": ["Under this face, AlInP₂'s ordered cell has planes with unlike shares of In and Al, where a random alloy's are alike. So its bare levels and the values belong to this ordering and ending, and needn't be the alloy's.", "AlInP₂ is a small ordered cell, which stands for a crystal whose mixed atoms are usually disordered. Its gap and band edges may differ from a random one's by a few tenths of an eV.", "Nothing tests how far the two crystals would react in time, or whether this interface could be grown. Other faces, endings or oxygen contents can give very different values."], "substrate": {"formula": "CaZn2P2", "space_group": "P-3m1", "lattice_lengths_A": [4.004, 4.004, 6.79], "face": "(10-11)", "cells_in_the_ending": 1, "outer_planes_before_relaxing": "Zn, CaP at 0.8 Å, P at 1.1 Å, Zn at 1.9 Å", "on_the_relaxed_bare_face": "each element's outermost atom lies at a depth of 0.0 Å for Zn, 0.1 Å for P and 0.4 Å for Ca", "hse06_gap_eV": 1.5, "r2scan_rvv10_gap_without_spin_orbit_coupling_eV": 1.08, "spin_orbit_coupling_included": true, "bare_ionisation_energy_eV": 4.21, "bare_electron_affinity_eV": 2.72}, "film": {"formula": "AlInP2", "space_group": "P-4m2", "lattice_lengths_A": [4.0, 4.0, 5.688], "face": "(100)", "cells_in_the_ending": 1, "outer_planes_before_relaxing": "InP, AlP at 2.0 Å", "on_the_relaxed_bare_face": "each element's outermost atom lies at a depth of 0.0 Å for P, 0.6 Å for In and 2.1 Å for Al", "note": "The lattice lengths are the unstrained crystal's, and the bare levels the strained film's.", "hse06_gap_eV": 2.19, "r2scan_rvv10_gap_without_spin_orbit_coupling_eV": 1.84, "spin_orbit_coupling_included": true, "bare_ionisation_energy_eV": 5.8, "bare_electron_affinity_eV": 3.62}, "fit": "4 cells of AlInP₂(100) on 3 of CaZn₂P₂(10-11), with [010] along [2-1-1-3], in 91.6 Å² and 200 atoms; the film is strained by +4.7% and −3.9% in the plane and −0.4% along its normal", "values": {"valence_offset_eV": -0.7, "conduction_offset_eV": -0.01, "work_of_separation_J_per_m2": 0.59, "shortest_distance_across_A": 2.36, "interface_dipole_eV": 0.88, "alignment": "between types I and II, as the two conduction edges are nearly level"}, "standard_errors": {}, "definitions": {"valence_offset_eV": "The film's valence edge less the substrate's.", "conduction_offset_eV": "The film's conduction edge less the substrate's.", "work_of_separation_J_per_m2": "The energy to part the interface into two relaxed slabs, with the film still strained.", "shortest_distance_across_A": "The shortest distance between an atom of the substrate and one of the film.", "interface_dipole_eV": "How far joining raises the film's levels against the substrate's, from where a common vacuum level puts them."}, "search": ["the learned potential PET-MAD, with D3's dispersion, relaxed 32 placings of 2 pairs of endings, and has a work of separation of 0.64 J/m² for this one", "CaZn₂P₂ ends, before relaxing and in one cell of its face, in Zn, CaP at 0.8 Å, P at 1.1 Å, Zn at 1.9 Å", "AlInP₂ ends, before relaxing and in one cell of its face, in InP, AlP at 2.0 Å", "AlInP₂'s indices are on its ordered cell's axes, and its (100) is the (110) face of its parent zincblende"], "other_endings": ["in the same DFT with AlInP₂ ending in AlP, InP at 2.0 Å, which ranks 0.05 J/m² behind: valence offset −0.56 eV, conduction offset +0.13 eV, dipole +1.19 eV and work of separation 0.54 J/m², with a bare ionisation energy of 5.96 eV for AlInP₂ and P–Zn nearest across (its joined cell's furthest atom, of Al, moved 0.67 Å)"], "bonding": "shortest distance across 2.36 Å (P–Zn, the film's atom first); contacts within 1.17 times their covalent radii and 0.7 Å of both atoms' shortest: P–Zn 2.2 per nm² at 2.36–2.38 Å, In–P 2.2 per nm² at 2.71–2.85 Å, P–Ca 2.2 per nm² at 2.87–2.94 Å, In–Zn 2.2 per nm² at 3.02–3.06 Å, In–Ca 1.1 per nm² at 3.62 Å", "structure": {"cell_A": [[2.002, 7.624, 0.0], [-12.011, 0.0, 0.0], [0.0, 0.0, 57.6]], "symbols": "Zn P Ca P Zn Zn P Ca P Zn Zn P Ca P Zn Zn P Ca P Zn Zn P Ca P Zn Zn P Ca P Zn Zn P Ca P Zn Zn P Ca P Zn Zn P Ca P Zn Zn P Ca P Zn Zn P Ca P Zn Zn P Ca P Zn Zn P Ca P Zn Zn P Ca P Zn Zn P Ca P Zn Zn P Ca P Zn Zn P Ca P Zn Zn P Ca P Zn Zn P Ca P Zn Zn P Ca P Zn Zn P Ca P Zn Zn P Ca P Zn Zn P Ca P Zn Zn P Ca P Zn Al P In P Al P In P Al P In P Al P In P Al P In P Al P In P Al P In P Al P In P Al P In P Al P In P Al P In P Al P In P Al P In P Al P In P Al P In P Al P In P Al P In P Al P In P Al P In P Al P In P", "substrate_atoms": 120, "positions_from_the_learned_potential_A": [[-6.01, 0.92, 7.3], [-8.01, 2.11, 7.46], [-6.01, 4.2, 7.73], [-8.01, 6.28, 7.88], [-6.01, 7.33, 8.75], [-8.01, 2.48, 9.87], [-6.01, 3.66, 10.58], [-8.01, 5.78, 10.81], [-8.01, 0.27, 11.06], [-6.01, 1.43, 11.73], [-6.01, 4.09, 12.97], [-8.01, 5.25, 13.67], [-6.01, 7.36, 13.89], [-6.01, 1.86, 14.11], [-8.01, 3.01, 14.82], [-8.01, 5.67, 16.05], [-6.01, 6.82, 16.76], [-6.01, 1.32, 16.98], [-8.01, 3.43, 17.2], [-6.01, 4.59, 17.91], [-6.01, 7.25, 19.14], [-6.01, 0.78, 19.85], [-8.01, 2.89, 20.07], [-6.01, 5.01, 20.28], [-8.01, 6.16, 20.99], [-6.01, 1.2, 22.23], [-8.01, 2.35, 22.94], [-6.01, 4.47, 23.16], [-8.01, 6.59, 23.37], [-8.01, 0.12, 24.08], [-8.01, 2.78, 25.32], [-6.02, 3.99, 25.92], [-8.02, 6.04, 26.26], [-7.98, 0.53, 26.42], [-5.99, 1.76, 27.07], [-5.97, 4.49, 28.26], [-8.0, 5.46, 29.35], [-7.86, 0.03, 29.31], [-5.93, 2.26, 29.39], [-8.0, 3.14, 29.62], [-2.0, 0.92, 7.3], [-4.0, 2.11, 7.46], [-2.01, 4.2, 7.73], [-4.01, 6.28, 7.88], [-2.0, 7.33, 8.75], [-4.0, 2.48, 9.87], [-2.0, 3.66, 10.58], [-4.01, 5.78, 10.81], [-4.01, 0.27, 11.06], [-2.0, 1.43, 11.73], [-2.0, 4.09, 12.97], [-4.0, 5.25, 13.67], [-2.0, 7.36, 13.89], [-2.0, 1.86, 14.11], [-4.0, 3.01, 14.82], [-4.0, 5.67, 16.05], [-2.0, 6.82, 16.76], [-2.0, 1.32, 16.98], [-4.0, 3.43, 17.2], [-2.0, 4.59, 17.91], [-2.0, 7.25, 19.14], [-2.0, 0.78, 19.85], [-4.0, 2.89, 20.07], [-2.0, 5.01, 20.28], [-4.0, 6.16, 20.99], [-2.0, 1.2, 22.23], [-4.0, 2.35, 22.94], [-2.0, 4.47, 23.16], [-4.0, 6.59, 23.37], [-4.0, 0.12, 24.08], [-3.99, 2.78, 25.31], [-1.99, 3.9, 26.04], [-3.98, 6.06, 26.16], [-3.98, 0.57, 26.46], [-1.99, 1.72, 27.23], [-2.01, 4.46, 28.4], [-3.98, 5.7, 28.89], [-4.04, 0.12, 29.4], [-1.98, 2.26, 29.73], [-4.15, 3.7, 30.09], [-10.01, 0.92, 7.3], [-0.0, 2.11, 7.46], [-10.01, 4.2, 7.73], [-0.0, 6.28, 7.88], [-10.01, 7.33, 8.75], [0.0, 2.48, 9.87], [-10.01, 3.66, 10.58], [-0.0, 5.78, 10.81], [-0.0, 0.27, 11.06], [-10.01, 1.43, 11.73], [-10.01, 4.09, 12.97], [0.0, 5.25, 13.67], [-10.01, 7.36, 13.89], [-10.01, 1.86, 14.11], [0.0, 3.01, 14.82], [-0.0, 5.67, 16.05], [-10.01, 6.82, 16.76], [-10.01, 1.32, 16.98], [-0.0, 3.43, 17.2], [-10.01, 4.59, 17.91], [-10.01, 7.25, 19.14], [-10.01, 0.78, 19.85], [0.0, 2.89, 20.07], [-10.01, 5.01, 20.28], [0.0, 6.16, 20.99], [-10.01, 1.2, 22.23], [0.0, 2.35, 22.94], [-10.01, 4.47, 23.16], [-0.0, 6.59, 23.37], [0.0, 0.12, 24.08], [-0.0, 2.76, 25.33], [-10.02, 3.92, 26.07], [-0.03, 6.04, 26.3], [-0.02, 0.51, 26.49], [-9.99, 1.62, 27.11], [-10.1, 4.48, 28.43], [-0.07, 5.53, 29.27], [-0.09, 0.0, 29.45], [-9.98, 1.96, 29.46], [0.13, 3.34, 30.32], [0.94, 7.31, 49.63], [-1.58, 1.88, 50.3], [-2.93, 2.47, 48.2], [-9.46, 6.73, 48.03], [1.29, 7.21, 46.07], [-1.51, 1.88, 46.12], [-2.94, 2.48, 44.1], [-9.48, 6.74, 44.1], [1.3, 7.19, 42.11], [-1.49, 1.86, 42.11], [-2.94, 2.48, 40.12], [-9.48, 6.74, 40.12], [1.3, 7.19, 38.13], [-1.49, 1.86, 38.13], [-2.98, 2.52, 36.16], [-9.39, 6.66, 36.21], [1.35, 7.22, 34.32], [-1.39, 1.84, 34.3], [-2.87, 2.05, 32.31], [-9.71, 7.02, 32.22], [-5.57, 5.41, 49.63], [-6.08, 7.6, 50.3], [-9.43, 0.56, 48.2], [-3.95, 4.82, 48.03], [-5.22, 5.3, 46.07], [-6.01, 7.6, 46.12], [-9.44, 0.57, 44.1], [-3.97, 4.83, 44.1], [-5.21, 5.29, 42.11], [-5.99, 7.57, 42.11], [-9.44, 0.57, 40.12], [-3.97, 4.83, 40.12], [-5.21, 5.29, 38.13], [-5.99, 7.57, 38.13], [-9.36, 0.49, 36.07], [-4.04, 4.87, 36.11], [-5.26, 5.19, 34.06], [-6.02, 7.55, 33.9], [-9.81, 0.98, 32.3], [-3.89, 4.38, 32.33], [-0.06, 3.5, 49.63], [-0.58, 5.69, 50.3], [-1.93, 6.28, 48.2], [-10.46, 2.92, 48.03], [0.29, 3.4, 46.07], [-0.51, 5.69, 46.12], [-1.94, 6.29, 44.1], [-10.48, 2.93, 44.1], [0.3, 3.38, 42.11], [-0.48, 5.67, 42.11], [-1.94, 6.29, 40.12], [-10.48, 2.93, 40.12], [0.3, 3.38, 38.13], [-0.48, 5.67, 38.13], [-2.01, 6.36, 36.22], [-10.39, 2.84, 36.24], [0.32, 3.44, 34.39], [-0.41, 5.68, 34.37], [-2.03, 5.97, 32.55], [-10.63, 3.32, 32.35], [-6.57, 1.6, 49.63], [-7.08, 3.79, 50.3], [-8.43, 4.37, 48.2], [-4.95, 1.01, 48.03], [-6.22, 1.49, 46.07], [-7.01, 3.78, 46.12], [-8.44, 4.38, 44.1], [-4.97, 1.02, 44.1], [-6.21, 1.47, 42.11], [-6.99, 3.76, 42.11], [-8.44, 4.38, 40.12], [-4.97, 1.02, 40.12], [-6.21, 1.47, 38.13], [-6.99, 3.76, 38.13], [-8.37, 4.31, 36.06], [-5.04, 1.08, 36.1], [-6.18, 1.38, 34.0], [-7.05, 3.71, 33.9], [-8.59, 4.81, 32.08], [-4.9, 0.62, 32.14]], "relaxed_positions_A": [[-6.01, 0.92, 7.3], [-8.01, 2.11, 7.46], [-6.01, 4.2, 7.73], [-8.01, 6.28, 7.88], [-6.01, 7.33, 8.75], [-8.01, 2.48, 9.87], [-6.01, 3.66, 10.58], [-8.01, 5.78, 10.81], [-8.01, 0.27, 11.06], [-6.01, 1.43, 11.73], [-6.01, 4.09, 12.97], [-8.01, 5.25, 13.67], [-6.01, 7.36, 13.89], [-6.01, 1.86, 14.11], [-8.01, 3.01, 14.82], [-8.01, 5.67, 16.05], [-6.01, 6.82, 16.76], [-6.01, 1.32, 16.98], [-8.01, 3.43, 17.2], [-6.01, 4.59, 17.91], [-6.01, 7.25, 19.14], [-6.01, 0.78, 19.85], [-8.01, 2.89, 20.07], [-6.01, 5.01, 20.28], [-8.01, 6.16, 20.99], [-6.01, 1.2, 22.23], [-8.01, 2.35, 22.94], [-6.01, 4.47, 23.16], [-8.01, 6.59, 23.37], [-8.01, 0.12, 24.08], [-8.02, 2.79, 25.32], [-6.03, 3.98, 25.94], [-8.02, 6.05, 26.24], [-7.98, 0.52, 26.42], [-5.99, 1.74, 27.08], [-5.97, 4.49, 28.27], [-8.0, 5.47, 29.35], [-7.87, 0.03, 29.29], [-5.93, 2.24, 29.41], [-7.99, 3.14, 29.61], [-2.0, 0.92, 7.3], [-4.0, 2.11, 7.46], [-2.01, 4.2, 7.73], [-4.01, 6.28, 7.88], [-2.0, 7.33, 8.75], [-4.0, 2.48, 9.87], [-2.0, 3.66, 10.58], [-4.01, 5.78, 10.81], [-4.01, 0.27, 11.06], [-2.0, 1.43, 11.73], [-2.0, 4.09, 12.97], [-4.0, 5.25, 13.67], [-2.0, 7.36, 13.89], [-2.0, 1.86, 14.11], [-4.0, 3.01, 14.82], [-4.0, 5.67, 16.05], [-2.0, 6.82, 16.76], [-2.0, 1.32, 16.98], [-4.0, 3.43, 17.2], [-2.0, 4.59, 17.91], [-2.0, 7.25, 19.14], [-2.0, 0.78, 19.85], [-4.0, 2.89, 20.07], [-2.0, 5.01, 20.28], [-4.0, 6.16, 20.99], [-2.0, 1.2, 22.23], [-4.0, 2.35, 22.94], [-2.0, 4.47, 23.16], [-4.0, 6.59, 23.37], [-4.0, 0.12, 24.08], [-4.0, 2.79, 25.31], [-1.99, 3.9, 26.05], [-3.98, 6.06, 26.16], [-3.98, 0.57, 26.46], [-1.99, 1.72, 27.22], [-2.02, 4.47, 28.41], [-3.99, 5.7, 28.9], [-4.05, 0.13, 29.38], [-1.98, 2.25, 29.74], [-4.16, 3.69, 30.09], [-10.01, 0.92, 7.3], [-0.0, 2.11, 7.46], [-10.01, 4.2, 7.73], [-0.0, 6.28, 7.88], [-10.01, 7.33, 8.75], [0.0, 2.48, 9.87], [-10.01, 3.66, 10.58], [-0.0, 5.78, 10.81], [-0.0, 0.27, 11.06], [-10.01, 1.43, 11.73], [-10.01, 4.09, 12.97], [0.0, 5.25, 13.67], [-10.01, 7.36, 13.89], [-10.01, 1.86, 14.11], [0.0, 3.01, 14.82], [0.0, 5.67, 16.05], [-10.01, 6.82, 16.76], [-10.01, 1.32, 16.98], [0.0, 3.43, 17.2], [-10.01, 4.59, 17.91], [-10.01, 7.25, 19.14], [-10.01, 0.78, 19.85], [0.0, 2.89, 20.07], [-10.01, 5.01, 20.28], [0.0, 6.16, 20.99], [-10.01, 1.2, 22.23], [0.0, 2.35, 22.94], [-10.01, 4.47, 23.16], [0.0, 6.59, 23.37], [0.0, 0.12, 24.08], [-0.0, 2.76, 25.33], [-10.03, 3.91, 26.11], [-0.03, 6.05, 26.29], [-0.02, 0.51, 26.5], [-9.99, 1.6, 27.12], [-10.11, 4.49, 28.46], [-0.09, 5.54, 29.31], [-0.09, 0.01, 29.46], [-9.97, 1.95, 29.48], [0.13, 3.33, 30.32], [0.93, 7.32, 49.64], [-1.58, 1.88, 50.32], [-2.93, 2.47, 48.22], [-9.46, 6.73, 48.05], [1.28, 7.21, 46.08], [-1.51, 1.88, 46.14], [-2.94, 2.48, 44.12], [-9.48, 6.74, 44.12], [1.29, 7.2, 42.13], [-1.49, 1.86, 42.13], [-2.94, 2.48, 40.14], [-9.48, 6.74, 40.14], [1.29, 7.2, 38.15], [-1.49, 1.86, 38.15], [-2.98, 2.52, 36.16], [-9.38, 6.66, 36.24], [1.37, 7.21, 34.34], [-1.38, 1.83, 34.32], [-2.84, 2.04, 32.3], [-9.71, 7.01, 32.23], [-5.57, 5.41, 49.64], [-6.08, 7.6, 50.32], [-9.44, 0.56, 48.22], [-3.96, 4.82, 48.05], [-5.22, 5.31, 46.08], [-6.02, 7.6, 46.14], [-9.45, 0.57, 44.12], [-3.98, 4.84, 44.12], [-5.21, 5.29, 42.13], [-5.99, 7.58, 42.13], [-9.45, 0.57, 40.14], [-3.98, 4.84, 40.14], [-5.21, 5.29, 38.15], [-5.99, 7.58, 38.15], [-9.36, 0.5, 36.07], [-4.03, 4.87, 36.13], [-5.24, 5.2, 34.07], [-6.02, 7.56, 33.91], [-9.81, 0.97, 32.3], [-3.88, 4.36, 32.34], [-0.07, 3.51, 49.64], [-0.58, 5.7, 50.32], [-1.93, 6.28, 48.22], [-10.46, 2.92, 48.05], [0.28, 3.4, 46.08], [-0.51, 5.69, 46.14], [-1.94, 6.29, 44.12], [-10.48, 2.93, 44.12], [0.29, 3.38, 42.13], [-0.49, 5.67, 42.13], [-1.94, 6.29, 40.14], [-10.48, 2.93, 40.14], [0.29, 3.38, 38.15], [-0.49, 5.67, 38.15], [-2.01, 6.36, 36.22], [-10.39, 2.85, 36.26], [0.33, 3.44, 34.4], [-0.41, 5.68, 34.38], [-2.02, 5.96, 32.53], [-10.63, 3.32, 32.35], [-6.57, 1.6, 49.64], [-7.09, 3.79, 50.32], [-8.44, 4.37, 48.22], [-4.96, 1.01, 48.05], [-6.22, 1.5, 46.08], [-7.02, 3.79, 46.14], [-8.45, 4.39, 44.12], [-4.98, 1.02, 44.12], [-6.21, 1.48, 42.13], [-6.99, 3.77, 42.13], [-8.45, 4.39, 40.14], [-4.98, 1.02, 40.14], [-6.21, 1.48, 38.15], [-6.99, 3.77, 38.15], [-8.37, 4.31, 36.06], [-5.04, 1.08, 36.12], [-6.16, 1.39, 34.0], [-7.05, 3.72, 33.91], [-8.57, 4.8, 32.07], [-4.9, 0.62, 32.15]], "largest_force_eV_per_A": 0.037}, "run_times": ["structure search with the learned potential PET-MAD and D3 (200 atoms): 473 s on 16 vCPUs (AMD EPYC).", "r²SCAN+rVV10 potentials and edges of a bulk crystal in our DFT code, 2 runs (4 to 5 atoms): 5 to 6 s each on 16 vCPUs (AMD EPYC).", "HSE06 band edges of a bulk crystal in our DFT code, 2 runs (4 to 5 atoms): 7 to 8 s each on 16 vCPUs (AMD EPYC).", "r²SCAN+rVV10 relaxation of a slab in our DFT code, 5 runs (80 to 200 atoms): 39 to 366 s each on 16 vCPUs (AMD EPYC, Intel Xeon).", "r²SCAN+rVV10 single point of a slab in our DFT code, 5 runs (80 to 200 atoms): 26 to 288 s each on 16 vCPUs (AMD EPYC, Intel Xeon)."]}